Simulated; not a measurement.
{"subject": "Diffusion of Re along the (11-22)[1-100] symmetric tilt boundary of Ru (hcp)", "series": ["Solutes and the host's own atoms diffusing along the (11-22)[1-100] symmetric tilt boundary of Ru (hcp), in which the moving element changes", "Diffusion of Re along grain boundaries of Ru (hcp), in which the boundary changes", "Diffusion of Re along the (11-22)[1-100] symmetric tilt boundary of metals, in which the host changes"], "method": "Plane-wave PAW r²SCAN, at a cutoff of 450 eV, with no spin–orbit coupling, zero-point energy, tunnelling or entropy. The periodic cell has 176 sites and one defect, 10.1 Å from its images. Its size is fixed, as are the atoms at its second boundary, 12.7 Å away. The perfect crystal's cell has 96 sites, and meshes that are about as dense. A learned potential proposed the defect's forms and the hops between them, some of several atoms at once, within about 4.5 Å of the boundary. An optimiser of ours then relaxed on r²SCAN's forces the forms that might be lowest, and the forms and saddles of the lowest routes, aiming at 0.03 eV/Å, on 4 k-points and with a Gaussian smearing of 0.25 eV. Those runs had no spin. It passed by those of the host's hops that the potential, corrected by the case's DFT results, put about 0.3 eV or more under their route's top. Hops in which atoms pass from site to site in a ring round the cell were left out. Each relaxed hop was traced from end to end, in steps that move no atom by more than about 1 Å, so a short one may have no points but its ends and its top. No frequencies were calculated. Each energy is a single point on 25 k-points, with a search for lower electronic states, extrapolated from a smearing of 0.15 eV. There the program solves a few k-points and interpolates to the rest, and the search's trials take a coarser mesh. The other methods are such single points on r²SCAN's deciding structures, on 25 k-points, scaled to their own volume of Ru: PBEsol (360 eV, lengths × 0.9954) and RPBE (360 eV, lengths × 1.0116). Lengths, charges and moments are r²SCAN's. A route is a chain of hops that carries Re on without end, at least partly along the named direction, and its migration barrier is its highest point over that defect's lowest form. A guest and its vacancy or extra atom travel together, within about half the cell's width, so routes on which they part are left out. Each activation energy counts from the lowest state in its own cell, so where the boundary binds the mover it can have a higher one than the crystal and still carry more. An activation energy adds the cost of forming that defect from the lowest state of Re in the same cell, with the host's atoms taken from or given to the perfect crystal.", "known_errors": "In random cases without a gap, a second search, twice as hard and on another potential, changed the easiest direction's value by 0.03 eV on average (2% of the mean value), and by over 0.1 eV in 4 of 32, and the other direction's by 0.02 eV on average (1% of the mean value), and by over 0.1 eV in 3 of 32. In tests, mostly of metals' grain boundaries, a new search in a cell of about twice the area changed the easiest direction's value by 0.15 eV on average (8% of the mean value), and by over 0.1 eV in 7 of 12, and the other direction's by 0.13 eV on average (6% of the mean value), and by over 0.1 eV in 3 of 11. One ordered boundary or interface at 0 K isn't a real one, which is more disordered and has many routes.", "lab_check": "This sort missed its lab check, of activation energies in metals. Differences between guests in one metal were off by 0.41 eV, or 148% of their measured size. Differences between metals' self-diffusion were off by 0.50 eV, or 54% of their measured size. Most guests' measurements are of the triple product, which includes segregation, and were compared with the route's top over the guest in the perfect crystal. The median of three of our higher-energy boundaries stood for a polycrystal. Each was taken in its easiest direction, though a real polycrystal needs the harder ones too.", "clean_boundary": {"method": "r²SCAN", "crystal": "hcp", "disorientation_deg": 64.8, "energy_J_m2": 0.768, "excess_volume_A": 0.13, "work_of_separation_J_m2": 6.07, "roomiest_hole_radius_A": 2.03, "roomiest_hole_radius_in_the_bulk_A": 1.89, "repeat_in_coincidence_cells": 1, "found_by": "A search of 2,347 trials on interatomic potentials, ranked by the learned PET-MAD, varied the grains' slide, the boundary's number of atoms and its repeat, at the crystal's composition. r²SCAN relaxed the lowest candidates, and this is the lowest of those that ended soundly, or the simplest that ties with it."}, "in_the_perfect_crystal": [{"defect": "Re on a site", "searched": {"PET-MAD": {"starts": 5, "forms": 1}, "r²SCAN": {"forms": 1}}, "forms": [{"form": "A", "Re": {"neighbours_A": {"Ru": [2.64, 2.64, 2.64, 2.64, 2.64, 2.64, 2.71, 2.71, 2.71, 2.71, 2.71, 2.71]}, "next_atom_beyond_those_A": 3.78, "Voronoi_volume_A3": 13.5, "from_the_nearest_Ru_site_A": 0.0, "Bader_charge_e": 0.35}, "over_the_lowest_form_eV": {"r²SCAN": 0.0}}], "lowest_form_over_the_lowest_state_of_Re_here_eV": {"r²SCAN": 0.0, "PBEsol": 0.0, "RPBE": 0.0}}, {"defect": "Re in place of Ru, with one Ru vacancy", "searched": {"PET-MAD": {"starts": 40, "forms": 13, "paths": 31}, "r²SCAN": {"forms": 12, "paths": 2, "further_tops_looked_at": 2}}, "forms": [{"form": "A", "Re": {"neighbours_A": {"Ru": [2.64, 2.64, 2.64, 2.64, 2.64, 2.65, 2.71, 2.71, 2.71, 2.71, 2.72, 2.72]}, "next_atom_beyond_those_A": 3.77, "Voronoi_volume_A3": 13.6, "from_the_nearest_Ru_site_A": 0.0, "Bader_charge_e": 0.38}, "emptiest_Ru_site_before_it_was_emptied": {"neighbours_A": {"Ru": [2.64, 2.64, 2.64, 2.64, 2.64, 2.64, 2.7, 2.7, 2.7, 2.7, 2.7, 2.7]}, "next_atom_beyond_those_A": 3.78, "Voronoi_volume_A3": 13.5}, "nearest_atom_to_that_site_now_A": 2.61, "Re_to_that_A": 5.41, "over_the_lowest_form_eV": {"r²SCAN": 0.0}}, {"form": "B", "Re": {"neighbours_A": {"Ru": [2.64, 2.64, 2.64, 2.65, 2.65, 2.66, 2.69, 2.7, 2.71, 2.71, 2.71, 2.72]}, "next_atom_beyond_those_A": 3.77, "Voronoi_volume_A3": 13.5, "from_the_nearest_Ru_site_A": 0.02, "Bader_charge_e": 0.36}, "emptiest_Ru_site_before_it_was_emptied": {"neighbours_A": {"Ru": [2.64, 2.64, 2.64, 2.64, 2.64, 2.64, 2.7, 2.7, 2.7, 2.7, 2.7, 2.7]}, "next_atom_beyond_those_A": 3.78, "Voronoi_volume_A3": 13.5}, "nearest_atom_to_that_site_now_A": 2.6, "Re_to_that_A": 5.03, "over_the_lowest_form_eV": {"r²SCAN": 0.01}}, {"form": "C", "Re": {"neighbours_A": {"Ru": [2.63, 2.63, 2.64, 2.64, 2.64, 2.65, 2.71, 2.71, 2.71, 2.71, 2.71, 2.72]}, "next_atom_beyond_those_A": 3.78, "Voronoi_volume_A3": 13.5, "from_the_nearest_Ru_site_A": 0.02, "Bader_charge_e": 0.34}, "emptiest_Ru_site_before_it_was_emptied": {"neighbours_A": {"Ru": [2.64, 2.64, 2.64, 2.64, 2.64, 2.64, 2.7, 2.7, 2.7, 2.7, 2.7, 2.7]}, "next_atom_beyond_those_A": 3.78, "Voronoi_volume_A3": 13.5}, "nearest_atom_to_that_site_now_A": 2.61, "Re_to_that_A": 3.76, "over_the_lowest_form_eV": {"r²SCAN": 0.04}}, {"form": "D", "Re": {"neighbours_A": {"Ru": [2.63, 2.63, 2.63, 2.63, 2.65, 2.65, 2.65, 2.71, 2.71, 2.75, 2.75]}, "next_atom_beyond_those_A": 3.74, "Voronoi_volume_A3": 14.6, "from_the_nearest_Ru_site_A": 0.05, "Bader_charge_e": 0.34}, "emptiest_Ru_site_before_it_was_emptied": {"neighbours_A": {"Ru": [2.64, 2.64, 2.64, 2.64, 2.64, 2.64, 2.7, 2.7, 2.7, 2.7, 2.7, 2.7]}, "next_atom_beyond_those_A": 3.78, "Voronoi_volume_A3": 13.5}, "nearest_atom_to_that_site_now_A": 2.6, "Re_to_that_A": 2.6, "over_the_lowest_form_eV": {"r²SCAN": 0.08}}], "lowest_form_over_the_lowest_state_of_Re_here_eV": {"r²SCAN": 2.83, "PBEsol": 3.06, "RPBE": 2.67}, "main_hops": [{"hop": 1, "between_forms": ["D", "D"], "atoms_that_move_A": [["Re", 2.55]], "Re_at_the_top": {"neighbours_A": {"Ru": [2.45, 2.45, 2.45, 2.45]}, "next_atom_beyond_those_A": 2.97, "Voronoi_volume_A3": 17.2, "Bader_charge_e": 0.36}, "top_over_its_two_ends_eV": {"r²SCAN": [2.37, 2.37]}, "top_over_the_lowest_form_eV": {"r²SCAN": 2.45}}, {"hop": 2, "between_forms": ["D", "one that isn't listed"], "atoms_that_move_A": [["Ru", 2.58]], "Ru_at_the_top": {"neighbours_A": {"Re": [2.43], "Ru": [2.46, 2.46, 2.49]}, "next_atom_beyond_those_A": 2.93, "Voronoi_volume_A3": 17.3, "Bader_charge_e": 0.02}, "top_over_the_lowest_form_eV": {"r²SCAN": 2.46}}], "lowest_route_in_any_direction": {"hops_in_a_repeat": 6, "repeat_A": 4.26, "highest_hop": 2, "migration_barrier_eV": {"r²SCAN": 2.46, "PBEsol": 2.54, "RPBE": 2.28}}}, {"defect": "Re as an interstitial, or on a site beside an interstitial Ru atom", "not_calculated": "The learned potential put this defect's forms, and any routes that it found, over 1 eV above another's."}], "at_the_boundary": [{"defect": "Re on a site", "searched": {"PET-MAD": {"starts": 20, "forms": 4}, "r²SCAN": {"forms": 4}}, "forms": [{"form": "A", "Re": {"height_A": 2.32, "neighbours_A": {"Ru": [2.61, 2.65, 2.65, 2.65, 2.66, 2.68, 2.68, 2.69, 2.71, 2.72, 2.73, 2.74]}, "next_atom_beyond_those_A": 3.74, "Voronoi_volume_A3": 13.6, "from_the_nearest_Ru_site_A": 0.01, "Bader_charge_e": 0.34}, "over_the_lowest_form_eV": {"r²SCAN": 0.0}}, {"form": "B", "Re": {"height_A": 0.0, "neighbours_A": {"Ru": [2.66, 2.66, 2.67, 2.67, 2.68, 2.68, 2.74, 2.74, 2.74, 2.74, 2.77, 2.77]}, "next_atom_beyond_those_A": 3.81, "Voronoi_volume_A3": 14.3, "from_the_nearest_Ru_site_A": 0.01, "Bader_charge_e": 0.33}, "over_the_lowest_form_eV": {"r²SCAN": 0.02}}, {"form": "C", "Re": {"height_A": 3.5, "neighbours_A": {"Ru": [2.63, 2.63, 2.64, 2.64, 2.65, 2.65, 2.68, 2.69, 2.7, 2.71, 2.71, 2.73]}, "next_atom_beyond_those_A": 3.76, "Voronoi_volume_A3": 13.5, "from_the_nearest_Ru_site_A": 0.01, "Bader_charge_e": 0.36}, "over_the_lowest_form_eV": {"r²SCAN": 0.04}}], "lowest_form_over_the_lowest_state_of_Re_here_eV": {"r²SCAN": 0.0, "PBEsol": 0.0, "RPBE": 0.0}}, {"defect": "Re in place of Ru, with one Ru vacancy", "searched": {"PET-MAD": {"starts": 164, "forms": 135, "paths": 268}, "r²SCAN": {"forms": 43, "paths": 12, "further_tops_looked_at": 2}}, "forms": [{"form": "A", "Re": {"height_A": 2.3, "neighbours_A": {"Ru": [2.6, 2.65, 2.66, 2.66, 2.66, 2.67, 2.68, 2.69, 2.7, 2.72, 2.73, 2.76]}, "next_atom_beyond_those_A": 3.77, "Voronoi_volume_A3": 13.6, "from_the_nearest_Ru_site_A": 0.04, "Bader_charge_e": 0.35}, "emptiest_Ru_site_before_it_was_emptied": {"height_A": 1.25, "neighbours_A": {"Ru": [2.5, 2.61, 2.63, 2.65, 2.65, 2.67, 2.67, 2.67, 2.68, 2.75, 2.76]}, "next_atom_beyond_those_A": 3.64, "Voronoi_volume_A3": 13.8}, "nearest_atom_to_that_site_now_A": 2.36, "Re_to_that_A": 5.01, "over_the_lowest_form_eV": {"r²SCAN": 0.0}}, {"form": "B", "Re": {"height_A": 1.21, "neighbours_A": {"Ru": [2.47, 2.61, 2.62, 2.63, 2.66, 2.67, 2.71, 2.73, 2.75, 2.79]}, "next_atom_beyond_those_A": 3.46, "Voronoi_volume_A3": 15.2, "from_the_nearest_Ru_site_A": 0.09, "Bader_charge_e": 0.35}, "emptiest_Ru_site_before_it_was_emptied": {"height_A": 1.25, "neighbours_A": {"Ru": [2.5, 2.61, 2.63, 2.65, 2.65, 2.67, 2.67, 2.67, 2.68, 2.75, 2.76]}, "next_atom_beyond_those_A": 3.64, "Voronoi_volume_A3": 13.8}, "nearest_atom_to_that_site_now_A": 2.36, "Re_to_that_A": 2.59, "over_the_lowest_form_eV": {"r²SCAN": 0.03}}, {"form": "C", "Re": {"height_A": 0.01, "neighbours_A": {"Ru": [2.66, 2.66, 2.67, 2.67, 2.67, 2.68, 2.72, 2.73, 2.74, 2.75, 2.76, 2.82]}, "next_atom_beyond_those_A": 3.81, "Voronoi_volume_A3": 14.3, "from_the_nearest_Ru_site_A": 0.02, "Bader_charge_e": 0.33}, "emptiest_Ru_site_before_it_was_emptied": {"height_A": 1.25, "neighbours_A": {"Ru": [2.5, 2.61, 2.63, 2.65, 2.65, 2.67, 2.67, 2.67, 2.68, 2.75, 2.76]}, "next_atom_beyond_those_A": 3.64, "Voronoi_volume_A3": 13.8}, "nearest_atom_to_that_site_now_A": 2.36, "Re_to_that_A": 4.72, "over_the_lowest_form_eV": {"r²SCAN": 0.07}}, {"form": "D", "Re": {"height_A": 1.26, "neighbours_A": {"Ru": [2.5, 2.59, 2.6, 2.61, 2.62, 2.67, 2.69, 2.69, 2.72, 2.83]}, "next_atom_beyond_those_A": 3.52, "Voronoi_volume_A3": 15.0, "from_the_nearest_Ru_site_A": 0.05, "Bader_charge_e": 0.37}, "emptiest_Ru_site_before_it_was_emptied": {"height_A": 1.25, "neighbours_A": {"Ru": [2.5, 2.61, 2.63, 2.65, 2.65, 2.67, 2.67, 2.67, 2.68, 2.75, 2.76]}, "next_atom_beyond_those_A": 3.64, "Voronoi_volume_A3": 13.8}, "nearest_atom_to_that_site_now_A": 2.36, "Re_to_that_A": 2.6, "over_the_lowest_form_eV": {"r²SCAN": 0.07}}, {"form": "E", "Re": {"height_A": 3.49, "neighbours_A": {"Ru": [2.62, 2.63, 2.64, 2.64, 2.65, 2.65, 2.67, 2.69, 2.7, 2.71, 2.72, 2.76]}, "next_atom_beyond_those_A": 3.77, "Voronoi_volume_A3": 13.5, "from_the_nearest_Ru_site_A": 0.02, "Bader_charge_e": 0.36}, "emptiest_Ru_site_before_it_was_emptied": {"height_A": 1.25, "neighbours_A": {"Ru": [2.5, 2.61, 2.63, 2.65, 2.65, 2.67, 2.67, 2.67, 2.68, 2.75, 2.76]}, "next_atom_beyond_those_A": 3.64, "Voronoi_volume_A3": 13.8}, "nearest_atom_to_that_site_now_A": 2.36, "Re_to_that_A": 4.63, "over_the_lowest_form_eV": {"r²SCAN": 0.09}}, {"form": "F", "Re": {"height_A": 1.23, "neighbours_A": {"Ru": [2.5, 2.61, 2.63, 2.65, 2.65, 2.66, 2.66, 2.67, 2.69, 2.74, 2.77]}, "next_atom_beyond_those_A": 3.64, "Voronoi_volume_A3": 13.8, "from_the_nearest_Ru_site_A": 0.02, "Bader_charge_e": 0.34}, "emptiest_Ru_site_before_it_was_emptied": {"height_A": 1.25, "neighbours_A": {"Ru": [2.5, 2.61, 2.63, 2.65, 2.65, 2.67, 2.67, 2.67, 2.68, 2.75, 2.76]}, "next_atom_beyond_those_A": 3.64, "Voronoi_volume_A3": 13.8}, "nearest_atom_to_that_site_now_A": 2.36, "Re_to_that_A": 3.63, "over_the_lowest_form_eV": {"r²SCAN": 0.11}}, {"form": "G", "Re": {"height_A": 0.01, "neighbours_A": {"Ru": [2.61, 2.64, 2.66, 2.67, 2.67, 2.68, 2.69, 2.73, 2.75, 2.76, 2.77]}, "next_atom_beyond_those_A": 3.74, "Voronoi_volume_A3": 14.9, "from_the_nearest_Ru_site_A": 0.02, "Bader_charge_e": 0.3}, "emptiest_Ru_site_before_it_was_emptied": {"height_A": 1.25, "neighbours_A": {"Ru": [2.5, 2.61, 2.63, 2.65, 2.65, 2.67, 2.67, 2.67, 2.68, 2.75, 2.76]}, "next_atom_beyond_those_A": 3.64, "Voronoi_volume_A3": 13.8}, "nearest_atom_to_that_site_now_A": 2.32, "Re_to_that_A": 2.74, "over_the_lowest_form_eV": {"r²SCAN": 0.15}}, {"form": "H", "Re": {"height_A": 1.1, "neighbours_A": {"Ru": [2.6, 2.62, 2.63, 2.67, 2.67, 2.7, 2.72, 2.74, 2.75, 2.77]}, "next_atom_beyond_those_A": 3.43, "Voronoi_volume_A3": 16.0, "from_the_nearest_Ru_site_A": 0.16, "Bader_charge_e": 0.35}, "emptiest_Ru_site_before_it_was_emptied": {"height_A": 1.25, "neighbours_A": {"Ru": [2.5, 2.61, 2.63, 2.65, 2.65, 2.67, 2.67, 2.67, 2.68, 2.75, 2.76]}, "next_atom_beyond_those_A": 3.64, "Voronoi_volume_A3": 13.8}, "nearest_atom_to_that_site_now_A": 2.35, "Re_to_that_A": 2.35, "over_the_lowest_form_eV": {"r²SCAN": 0.16}}, {"form": "I", "Re": {"height_A": 1.23, "neighbours_A": {"Ru": [2.47, 2.62, 2.63, 2.64, 2.65, 2.66, 2.68, 2.68, 2.7, 2.79]}, "next_atom_beyond_those_A": 3.62, "Voronoi_volume_A3": 15.0, "from_the_nearest_Ru_site_A": 0.02, "Bader_charge_e": 0.35}, "emptiest_Ru_site_before_it_was_emptied": {"height_A": 0.0, "neighbours_A": {"Ru": [2.65, 2.65, 2.67, 2.67, 2.69, 2.69, 2.73, 2.73, 2.75, 2.75, 2.76, 2.76]}, "next_atom_beyond_those_A": 3.81, "Voronoi_volume_A3": 14.2}, "nearest_atom_to_that_site_now_A": 2.59, "Re_to_that_A": 2.73, "over_the_lowest_form_eV": {"r²SCAN": 0.51}}], "lowest_form_over_the_lowest_state_of_Re_here_eV": {"r²SCAN": 2.29, "PBEsol": 2.48, "RPBE": 2.15}, "main_hops": [{"hop": 1, "between_forms": ["one that isn't listed", "H"], "atoms_that_move_A": [["Ru", 2.52]], "Ru_at_the_top": {"height_A": 1.04, "neighbours_A": {"Ru": [2.43, 2.52, 2.55, 2.55, 2.67, 2.92, 3.05], "Re": [2.62]}, "next_atom_beyond_those_A": 3.17, "Voronoi_volume_A3": 16.6, "Bader_charge_e": 0.03}, "top_over_the_lowest_form_eV": {"r²SCAN": 1.18}}, {"hop": 2, "between_forms": ["B", "D"], "atoms_that_move_A": [["Re", 2.54]], "Re_at_the_top": {"height_A": 1.0, "neighbours_A": {"Ru": [2.44, 2.52, 2.52, 2.52, 2.55, 2.72, 2.84]}, "next_atom_beyond_those_A": 3.13, "Voronoi_volume_A3": 16.6, "Bader_charge_e": 0.39}, "top_over_its_two_ends_eV": {"r²SCAN": [1.2, 1.17]}, "top_over_the_lowest_form_eV": {"r²SCAN": 1.24}}, {"hop": 3, "between_forms": ["F", "H"], "atoms_that_move_A": [["Ru", 2.54]], "Ru_at_the_top": {"height_A": 1.04, "neighbours_A": {"Ru": [2.44, 2.54, 2.55, 2.62, 2.69, 2.92, 3.05], "Re": [2.51]}, "next_atom_beyond_those_A": 3.18, "Voronoi_volume_A3": 16.7, "Bader_charge_e": 0.02}, "top_over_its_two_ends_eV": {"r²SCAN": [1.16, 1.11]}, "top_over_the_lowest_form_eV": {"r²SCAN": 1.27}}, {"hop": 4, "between_forms": ["one that isn't listed", "G"], "atoms_that_move_A": [["Ru", 2.66]], "Ru_at_the_top": {"height_A": 1.62, "neighbours_A": {"Re": [2.4], "Ru": [2.42, 2.49, 2.63, 2.81, 2.83, 2.84, 2.96]}, "next_atom_beyond_those_A": 3.29, "Voronoi_volume_A3": 16.9, "Bader_charge_e": 0.01}, "top_over_the_lowest_form_eV": {"r²SCAN": 2.16}}, {"hop": 5, "between_forms": ["I", "G"], "atoms_that_move_A": [["Re", 2.72]], "Re_at_the_top": {"height_A": 0.65, "neighbours_A": {"Ru": [2.35, 2.45, 2.5]}, "next_atom_beyond_those_A": 2.75, "Voronoi_volume_A3": 17.6, "Bader_charge_e": 0.41}, "top_over_its_two_ends_eV": {"r²SCAN": [1.68, 2.04]}, "top_over_the_lowest_form_eV": {"r²SCAN": 2.19}}], "lowest_route_along_[1-100]": {"hops_in_a_repeat": 18, "repeat_A": {"[1-100]": 4.69, "[11-2-3]": 5.05}, "highest_hop": 5, "migration_barrier_eV": {"r²SCAN": 2.19, "PBEsol": 2.22, "RPBE": 2.05}}, "lowest_route_along_[11-2-3]": {"hops_in_a_repeat": 10, "repeat_A": {"[1-100]": 0.0, "[11-2-3]": 5.05}, "highest_hop": 3, "migration_barrier_eV": {"r²SCAN": 1.27, "PBEsol": 1.29, "RPBE": 1.17}}}, {"defect": "Re as an interstitial, or on a site beside an interstitial Ru atom", "not_calculated": "The learned potential put this defect's forms, and any routes that it found, over 1 eV above another's."}], "result": {"in the perfect crystal": {"carried_in_r²SCAN_by": "Re in place of Ru, with one Ru vacancy", "activation_energy_eV": {"r²SCAN": 5.3, "PBEsol": 5.6, "RPBE": 4.95}}, "along [1-100]": {"carried_in_r²SCAN_by": "Re in place of Ru, with one Ru vacancy", "activation_energy_eV": {"r²SCAN": 4.48, "PBEsol": 4.71, "RPBE": 4.2}}, "along [11-2-3]": {"carried_in_r²SCAN_by": "Re in place of Ru, with one Ru vacancy", "activation_energy_eV": {"r²SCAN": 3.56, "PBEsol": 3.77, "RPBE": 3.32}}, "segregation_energy_eV_negative_if_bound": {"r²SCAN": -0.05, "PBEsol": -0.05, "RPBE": -0.04}, "easiest_top_over_the_lowest_state_in_the_perfect_crystal_eV": {"r²SCAN": 3.51, "PBEsol": 3.72, "RPBE": 3.28}, "easiest_direction_less_the_perfect_crystal_eV": {"r²SCAN": -1.74, "PBEsol": -1.83, "RPBE": -1.62}, "agreement": "The methods agree on the sign. In r²SCAN, PBEsol and RPBE the activation energy is lower along the boundary. They span 0.21 eV, or 11% of the largest.", "with_the_segregation_energy_counted": {"about": "That difference plus the segregation energy is the change in the activation energy of the flux of Re, while it's dilute and in equilibrium with the perfect crystal. A strongly bound one soon fills its sites, and then gains less.", "easiest_direction_less_the_perfect_crystal_eV": {"r²SCAN": -1.78, "PBEsol": -1.88, "RPBE": -1.67}, "agreement": "The methods agree on the sign. In r²SCAN, PBEsol and RPBE that flux has a lower activation energy along the boundary. They span 0.21 eV, or 11% of the largest."}, "log10_rates": {"about": "The common logarithm of (kT/h) exp(−E/kT), per second, with that activation energy as E. The prefactor is assumed, and entropies and correlation are left out, so it may be off by a few powers of ten.", "at_100_C": {"easiest direction": {"r²SCAN": -35.2, "PBEsol": -38.0, "RPBE": -31.9, "spread": 6.1}, "perfect crystal": {"r²SCAN": -58.7, "PBEsol": -62.7, "RPBE": -54.0, "spread": 8.7}}, "at_400_C": {"easiest direction": {"r²SCAN": -13.5, "PBEsol": -15.1, "RPBE": -11.7, "spread": 3.4}, "perfect crystal": {"r²SCAN": -26.5, "PBEsol": -28.8, "RPBE": -23.9, "spread": 4.9}}}}, "structures": {"of": "Re in place of Ru, with one Ru vacancy, at the boundary, relaxed in r²SCAN", "cell_A": [[9.3673, 5.0477, 0.0], [0.0, 10.0955, 0.0], [0.0, 0.0, 25.3809]], "boundary_at_z_A": 12.69, "symbols": "Ru Ru Ru Ru Ru Ru Ru Ru Ru Ru Ru Ru Ru Ru Ru Ru Ru Ru Ru Ru Ru Ru Ru Ru Ru Ru Ru Ru Ru Ru Ru Ru Ru Ru Ru Ru Ru Ru Ru Ru Ru Ru Ru Ru Ru Ru Ru Ru Ru Ru Ru Ru Ru Ru Ru Ru Ru Ru Ru Ru Ru Ru Ru Ru Ru Ru Ru Ru Ru Ru Ru Ru Ru Ru Ru Ru Ru Ru Ru Ru Ru Ru Ru Ru Ru Ru Ru Ru Ru Ru Ru Ru Ru Ru Ru Ru Ru Ru Ru Ru Ru Ru Ru Ru Ru Ru Ru Ru Ru Ru Ru Ru Ru Ru Ru Ru Ru Ru Ru Ru Ru Ru Ru Ru Ru Ru Ru Ru Ru Ru Ru Ru Ru Ru Ru Ru Ru Ru Ru Ru Ru Ru Ru Ru Ru Ru Ru Ru Ru Ru Ru Ru Ru Ru Ru Ru Ru Ru Ru Ru Ru Ru Ru Ru Ru Ru Ru Ru Ru Ru Ru Ru Ru Ru Re", "lowest_form_A": [[0.76, 2.33, 0.0], [1.58, 4.86, 0.0], [3.11, 3.06, 1.25], [3.92, 0.54, 1.25], [3.11, 3.06, 24.13], [3.92, 0.54, 24.13], [0.76, 7.38, 0.0], [1.58, 9.9, 0.0], [3.11, 8.11, 1.25], [3.92, 5.59, 1.25], [3.11, 8.11, 24.13], [3.92, 5.59, 24.13], [5.45, 7.38, 0.0], [6.26, 9.9, 0.0], [7.79, 8.11, 1.25], [8.6, 5.59, 1.25], [7.79, 8.11, 24.13], [8.6, 5.59, 24.13], [5.45, 12.43, 0.0], [6.26, 14.95, 0.0], [7.79, 13.16, 1.25], [8.6, 10.64, 1.25], [7.79, 13.16, 24.13], [8.6, 10.64, 24.13], [1.58, 1.25, 2.33], [0.76, 3.77, 2.33], [3.91, 1.97, 3.51], [3.12, 4.5, 3.51], [1.57, 2.69, 4.63], [0.79, 0.17, 4.63], [3.91, 3.43, 5.78], [3.13, 0.9, 5.79], [0.78, 1.62, 6.91], [1.56, 4.14, 6.91], [3.12, 2.34, 8.08], [3.91, 4.87, 8.07], [0.79, 3.08, 9.2], [1.54, 0.55, 9.21], [3.12, 3.79, 10.37], [1.58, 1.98, 11.44], [0.77, 4.51, 11.45], [3.93, 2.73, 12.69], [3.1, 0.2, 12.7], [1.57, 1.99, 13.94], [0.77, 4.5, 13.93], [3.1, 3.8, 15.02], [3.91, 1.27, 15.01], [0.77, 3.07, 16.19], [1.56, 0.55, 16.19], [3.12, 2.35, 17.31], [3.9, 4.88, 17.31], [0.78, 1.62, 18.47], [1.56, 4.14, 18.47], [3.9, 3.43, 19.59], [3.12, 0.9, 19.59], [1.56, 2.69, 20.75], [0.78, 0.17, 20.75], [3.91, 1.97, 21.87], [3.12, 4.5, 21.87], [0.76, 3.77, 23.05], [1.58, 1.25, 23.06], [1.58, 6.3, 2.33], [0.76, 8.82, 2.33], [3.91, 7.02, 3.51], [3.12, 9.54, 3.51], [1.56, 7.74, 4.63], [0.78, 5.22, 4.63], [3.91, 8.47, 5.79], [3.12, 5.95, 5.79], [0.79, 6.67, 6.92], [1.57, 9.19, 6.92], [3.13, 7.4, 8.06], [3.92, 9.91, 8.07], [0.78, 8.12, 9.19], [1.6, 5.6, 9.2], [3.92, 6.31, 10.36], [3.12, 8.83, 10.37], [1.57, 7.04, 11.45], [0.77, 9.55, 11.45], [3.93, 7.76, 12.7], [3.1, 5.24, 12.68], [1.57, 7.03, 13.93], [0.76, 9.56, 13.94], [3.1, 8.85, 15.01], [3.9, 6.32, 15.01], [0.77, 8.12, 16.19], [1.56, 5.6, 16.19], [3.12, 7.4, 17.31], [3.91, 9.91, 17.3], [0.78, 6.66, 18.47], [1.56, 9.19, 18.47], [3.9, 8.48, 19.59], [3.12, 5.95, 19.59], [1.56, 7.74, 20.75], [0.78, 5.21, 20.75], [3.91, 7.02, 21.87], [3.12, 9.54, 21.87], [0.76, 8.82, 23.05], [1.58, 6.3, 23.05], [6.26, 6.3, 2.33], [5.45, 8.82, 2.33], [8.59, 7.02, 3.51], [7.8, 9.54, 3.51], [6.25, 7.74, 4.63], [5.47, 5.22, 4.64], [8.59, 8.48, 5.79], [7.81, 5.96, 5.78], [5.46, 6.67, 6.91], [6.24, 9.19, 6.93], [7.81, 7.4, 8.08], [8.59, 9.92, 8.08], [5.49, 8.11, 9.24], [6.26, 5.62, 9.19], [8.6, 6.33, 10.36], [7.77, 8.85, 10.37], [5.47, 9.52, 11.43], [8.6, 7.75, 12.69], [7.79, 5.26, 12.68], [6.22, 7.02, 13.8], [5.44, 9.56, 13.93], [7.77, 8.82, 14.98], [8.6, 6.32, 15.01], [5.47, 8.11, 16.15], [6.25, 5.61, 16.15], [7.8, 7.4, 17.3], [8.58, 9.92, 17.3], [5.46, 6.66, 18.46], [6.24, 9.19, 18.46], [8.59, 8.48, 19.59], [7.8, 5.95, 19.59], [6.24, 7.74, 20.75], [5.46, 5.22, 20.75], [8.59, 7.02, 21.87], [7.8, 9.54, 21.87], [5.44, 8.82, 23.05], [6.26, 6.3, 23.05], [6.26, 11.34, 2.33], [5.45, 13.87, 2.33], [8.59, 12.07, 3.51], [7.8, 14.59, 3.51], [6.25, 12.79, 4.63], [5.47, 10.26, 4.63], [8.59, 13.52, 5.78], [7.81, 10.99, 5.8], [5.47, 11.72, 6.92], [6.25, 14.25, 6.94], [7.81, 12.45, 8.07], [8.59, 14.97, 8.06], [5.46, 13.18, 9.21], [6.25, 10.64, 9.19], [8.6, 11.36, 10.36], [7.79, 13.89, 10.38], [6.26, 12.1, 11.45], [5.51, 14.67, 11.48], [8.6, 12.81, 12.7], [7.79, 10.28, 12.67], [6.26, 12.08, 13.94], [5.45, 14.6, 13.94], [7.79, 13.88, 15.01], [8.6, 11.36, 15.01], [5.46, 13.17, 16.2], [6.25, 10.64, 16.18], [7.8, 12.45, 17.3], [8.58, 14.98, 17.31], [5.46, 11.71, 18.47], [6.24, 14.24, 18.46], [8.59, 13.52, 19.59], [7.8, 11.0, 19.59], [6.24, 12.79, 20.75], [5.46, 10.26, 20.75], [8.59, 12.07, 21.87], [7.8, 14.59, 21.87], [5.45, 13.87, 23.05], [6.26, 11.35, 23.05], [3.94, 1.25, 10.39]], "top_of_the_easiest_route_A": [[0.76, 2.33, 0.0], [1.58, 4.86, 0.0], [3.11, 3.06, 1.25], [3.92, 0.54, 1.25], [3.11, 3.06, 24.13], [3.92, 0.54, 24.13], [0.76, 7.38, 0.0], [1.58, 9.9, 0.0], [3.11, 8.11, 1.25], [3.92, 5.59, 1.25], [3.11, 8.11, 24.13], [3.92, 5.59, 24.13], [5.45, 7.38, 0.0], [6.26, 9.9, 0.0], [7.79, 8.11, 1.25], [8.6, 5.59, 1.25], [7.79, 8.11, 24.13], [8.6, 5.59, 24.13], [5.45, 12.43, 0.0], [6.26, 14.95, 0.0], [7.79, 13.16, 1.25], [8.6, 10.64, 1.25], [7.79, 13.16, 24.13], [8.6, 10.64, 24.13], [1.59, 1.25, 2.33], [0.77, 3.77, 2.33], [3.92, 1.97, 3.51], [3.13, 4.49, 3.51], [1.57, 2.69, 4.63], [0.8, 0.17, 4.63], [3.92, 3.43, 5.79], [3.14, 0.9, 5.79], [0.81, 1.61, 6.92], [1.58, 4.14, 6.91], [3.14, 2.34, 8.08], [3.93, 4.87, 8.06], [0.81, 3.06, 9.21], [1.59, 0.55, 9.25], [3.97, 1.28, 10.34], [3.14, 3.8, 10.37], [0.79, 4.51, 11.45], [3.95, 2.73, 12.67], [3.22, 0.16, 12.62], [1.1, 1.0, 13.73], [0.77, 4.51, 13.95], [3.07, 3.81, 15.0], [3.86, 1.27, 14.99], [0.78, 3.06, 16.13], [1.55, 0.57, 16.21], [3.1, 2.35, 17.3], [3.88, 4.87, 17.3], [0.76, 1.62, 18.47], [1.54, 4.15, 18.45], [3.89, 3.43, 19.59], [3.11, 0.91, 19.59], [1.55, 2.69, 20.75], [0.77, 0.17, 20.75], [3.9, 1.98, 21.87], [3.11, 4.5, 21.87], [0.76, 3.77, 23.05], [1.58, 1.25, 23.06], [1.58, 6.3, 2.32], [0.77, 8.82, 2.33], [3.92, 7.02, 3.5], [3.13, 9.54, 3.51], [1.57, 7.74, 4.63], [0.8, 5.22, 4.63], [3.92, 8.47, 5.79], [3.14, 5.95, 5.79], [0.8, 6.67, 6.92], [1.59, 9.18, 6.91], [3.15, 7.4, 8.07], [3.92, 9.92, 8.07], [0.8, 8.12, 9.19], [1.59, 5.58, 9.19], [3.95, 6.32, 10.37], [3.15, 8.83, 10.36], [1.6, 7.03, 11.43], [0.85, 9.55, 11.62], [3.94, 7.75, 12.68], [3.11, 5.24, 12.71], [1.5, 7.08, 13.89], [3.07, 8.84, 14.99], [3.89, 6.31, 15.02], [0.75, 8.13, 16.19], [1.55, 5.6, 16.18], [3.1, 7.41, 17.31], [3.88, 9.93, 17.31], [0.76, 6.68, 18.44], [1.54, 9.2, 18.46], [3.89, 8.48, 19.6], [3.1, 5.95, 19.58], [1.55, 7.74, 20.75], [0.77, 5.22, 20.75], [3.9, 7.02, 21.87], [3.11, 9.54, 21.87], [0.76, 8.82, 23.05], [1.58, 6.3, 23.05], [6.27, 6.3, 2.33], [5.45, 8.82, 2.33], [8.6, 7.02, 3.51], [7.81, 9.54, 3.51], [6.26, 7.73, 4.63], [5.48, 5.21, 4.63], [8.61, 8.47, 5.79], [7.83, 5.95, 5.8], [5.49, 6.66, 6.91], [6.27, 9.18, 6.91], [7.84, 7.4, 8.08], [8.61, 9.93, 8.07], [5.49, 8.11, 9.19], [6.29, 5.59, 9.19], [8.64, 6.31, 10.4], [7.83, 8.82, 10.38], [6.29, 7.02, 11.46], [5.5, 9.54, 11.43], [8.63, 7.73, 12.71], [7.84, 5.23, 12.73], [6.24, 7.04, 13.94], [5.44, 9.56, 13.93], [7.78, 8.86, 15.03], [8.48, 6.36, 15.12], [5.4, 8.14, 16.18], [6.22, 5.6, 16.2], [7.77, 7.41, 17.35], [8.57, 9.92, 17.31], [5.44, 6.67, 18.48], [6.22, 9.2, 18.46], [8.57, 8.48, 19.6], [7.79, 5.96, 19.6], [6.23, 7.74, 20.76], [5.45, 5.22, 20.75], [8.58, 7.02, 21.88], [7.79, 9.55, 21.87], [5.44, 8.82, 23.05], [6.26, 6.3, 23.05], [6.27, 11.34, 2.33], [5.45, 13.87, 2.33], [8.6, 12.07, 3.51], [7.81, 14.59, 3.51], [6.26, 12.78, 4.63], [5.48, 10.26, 4.63], [8.61, 13.52, 5.79], [7.82, 11.0, 5.79], [5.48, 11.71, 6.91], [6.27, 14.23, 6.91], [7.84, 12.45, 8.07], [8.62, 14.97, 8.08], [5.5, 13.17, 9.19], [6.29, 10.64, 9.18], [8.63, 11.37, 10.36], [7.83, 13.89, 10.39], [6.28, 12.08, 11.44], [5.49, 14.6, 11.46], [8.61, 12.81, 12.72], [7.8, 10.28, 12.68], [6.26, 12.08, 13.93], [5.46, 14.62, 13.94], [7.79, 13.89, 15.04], [8.61, 11.36, 15.01], [5.46, 13.17, 16.17], [6.2, 10.65, 16.17], [7.78, 12.44, 17.31], [8.56, 14.96, 17.31], [5.44, 11.72, 18.46], [6.23, 14.24, 18.47], [8.57, 13.53, 19.6], [7.79, 11.0, 19.59], [6.23, 12.79, 20.75], [5.45, 10.26, 20.75], [8.58, 12.07, 21.87], [7.79, 14.59, 21.88], [5.44, 13.87, 23.05], [6.26, 11.35, 23.06], [1.64, 1.99, 11.5]]}, "run_times": ["search for forms and paths on the learned potential PET-MAD, 15 runs (95 to 176 atoms): 2 to 2,117 s each on 8 vCPUs (AMD EPYC, Intel Xeon).", "search for forms and paths on the learned potential PET-MAD, 2 runs (175 to 177 atoms): 1,030 to 6,478 s each on 16 vCPUs (Intel Xeon).", "force constants on the learned potential PET-MAD, from which DFT's optimiser starts, 17 runs (175 to 176 atoms): 51 to 386 s each on 8 vCPUs (AMD EPYC, Intel Xeon).", "r²SCAN relaxations of forms, paths and saddles in the DFT code, 18 runs (175 to 176 atoms): 14 to 100 s each on one H100.", "r²SCAN single point, with a search for lower electronic states, in the DFT code, 17 runs (175 to 176 atoms): 61 to 77 s each on one H100.", "PBEsol stresses of the perfect crystal, for its lattice, in the DFT code (2 atoms): 13 s on 16 vCPUs (AMD EPYC).", "PBEsol single point, with a search for lower electronic states, in the DFT code, 8 runs (175 to 176 atoms): 26 to 33 s each on one H100.", "RPBE stresses of the perfect crystal, for its lattice, in the DFT code (2 atoms): 13 s on 16 vCPUs (AMD EPYC).", "RPBE single point, with a search for lower electronic states, in the DFT code, 9 runs (175 to 176 atoms): 27 to 31 s each on one H100.", "r²SCAN single point, with a search for lower electronic states, in the DFT code (176 atoms): 61 s on one H200.", "PBEsol single point, with a search for lower electronic states, in the DFT code (176 atoms): 31 s on one H200.", "r²SCAN relaxations of forms, paths and saddles in the DFT code, 14 runs (95 to 96 atoms): 264 to 792 s each on 8 vCPUs (AMD EPYC 9755).", "r²SCAN single point, with a search for lower electronic states, in the DFT code, 8 runs (95 to 96 atoms): 676 to 1,490 s each on 8 vCPUs (AMD EPYC, AMD EPYC 9755).", "PBEsol single point, with a search for lower electronic states, in the DFT code, 6 runs (95 to 96 atoms): 238 to 812 s each on 8 vCPUs (AMD EPYC, AMD EPYC 9755).", "RPBE single point, with a search for lower electronic states, in the DFT code, 6 runs (95 to 96 atoms): 251 to 635 s each on 8 vCPUs (AMD EPYC, AMD EPYC 9755)."]}